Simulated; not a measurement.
{"formula": "FrAgAu2S2", "space_group": "C2/m", "property": "orbital make-up of the electronic states", "method": {"name": "r²SCAN+rVV10, with Löwdin's projections of the states", "program": "our DFT code", "known_error": "In our tests on 61 crystals, our DFT code and VASP agreed within 0.05 eV on a centre and 1 point on a share nine times in ten, but another choice of orbitals often changes a share by 10 to 60% of itself, and typically moves a centre by 0.1 eV, or by 0.3 for an early metal's d and 0.7 for a metal's p."}, "notes": ["Our DFT code projects the states on free atoms' orbitals, made orthogonal by Löwdin's method, and our own script averages over energy, so counts and shares are approximate.", "A shell's centre is the mean energy of the middle 80% of its filled states, over all its element's atoms, and its marks are the means around their 10% and 90% points. Its count includes its share of the bonds, so a formally empty shell has one too.", "Energies are from the valence-band top, and states are counted down to −12 eV, or −17 for S 3p. A shell may have gaps between its marks, so its centre is a mean and needn't be a level. Weight in a distant band can pull a mark far out, and the centre too.", "The shares of the highest filled and the lowest empty state are means over any states that are degenerate with them. Those within 0.3 eV can differ, since a flatter band nearby can outweigh that state.", "These states are calculated without spin–orbit coupling, which would split Au 5d.", "The remaining notes are on the crystal's structure and ground state.", "Nearly all the compounds of Fr from which the hull is built are copies of like elements' compounds, so a missing competing phase is likelier than usual.", "r²SCAN+rVV10 puts Cu's and Ag's filled d levels too high, so such a compound's gap is typically 0.6 to 1.1 eV too narrow, and can close.", "With spin–orbit coupling a gap in r²SCAN+rVV10 is usually too narrow, so it needn't be nearer the real one than the gap without."], "caution": "Some of these results are doubtful; see the notes after them.", "structure": {"cell": {"a": 10.248, "b": 6.426, "c": 5.236, "beta": 94.09}, "sites": [["Fr", "2a", 0, 0, 0], ["Ag", "2d", 0, 0.5, 0.5], ["Au", "4f", 0.25, 0.25, 0.5], ["S", "4i", 0.3297, 0, 0.7921]], "relaxed_in": "r²SCAN+rVV10", "starting_structure": "a guess, made by putting other elements into another crystal's structure, with its cell estimated from like compounds, by learned potentials and a fit to DFT's volumes"}, "values": {"filled_shells": {"Ag 4d": {"electrons_per_atom": 9.8, "centre_eV": -3.92, "lower_mark_eV": -5.3, "upper_mark_eV": -2.5}, "Au 5d": {"electrons_per_atom": 9.6, "centre_eV": -3.66, "lower_mark_eV": -5.5, "upper_mark_eV": -2.1}, "S 3p": {"electrons_per_atom": 4.8, "centre_eV": -3.35, "lower_mark_eV": -6.3, "upper_mark_eV": -1.1}}, "shares_within_0.3_eV_of_the_valence_band_top_percent": {"S 3p": 46, "Au 5d": 24, "Ag 4d": 15, "the rest": 16}, "shares_within_0.3_eV_of_the_conduction_band_bottom_percent": {"S 3p": 5, "Au 5d": 1, "Ag 4d": 1, "the rest": 94}, "shares_of_the_highest_filled_state_percent": {"S 3p": 47, "Au 5d": 24, "Ag 4d": 15, "the rest": 13}, "shares_of_the_lowest_empty_state_percent": {"S 3p": 3, "Ag 4d": 1, "the rest": 97}}, "ground_state": {"method": "r²SCAN+rVV10", "program": "our DFT code", "energy_above_hull_meV_per_atom": 0, "magnetic_order": "none"}, "notes_on_the_results": {"notes": ["The rest of the states lies in shells that aren't named, such as most elements' outer s, or in no orbital, as between the atoms. At the conduction-band bottom it is so large that the named shells are a poor description. Most metals' empty p shells aren't projected on, so their neighbours' counts and shares take in part of that weight."]}, "run_times": {"this_property": ["Our DFT code, r²SCAN+rVV10 single point with density of states (6 atoms, 5×5×5 k-mesh, 1,100-point k-mesh for the density of states): 10 s on 16 vCPUs (AMD EPYC)."]}}